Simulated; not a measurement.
{"film": "amorphous In–Ga–Zn oxide (In:Ga:Zn = 1:3:2)", "defect": "one added Cl", "series": "Added Cl atoms in amorphous In–Ga–Zn oxide (In:Ga:Zn = 1:3:2), from site to site", "method": "Plane-wave PAW DFT in our DFT code, at the one k-point (¼, ¼, ¼) and at the film's own fixed lattice. r²SCAN found the structures, with the middle of a smooth cutoff at 330 eV in the searches and then at 540 eV. HSE06, DD-PBE0 and HISS are single points at those structures, at 510 eV. DD-PBE0 has 1/ε∞ = 0.294 of exact exchange, by the film's calculated ε∞, and HISS is a double range-separated hybrid. An even number of electrons was relaxed without spin, and then tested for a lower magnetic state in r²SCAN, but not in the hybrids. \"HSE06, relaxed\" is no single point, but has each structure converged again in HSE06. At each charge DFT relaxed starting structures about the site. Where a first round of those gave a form of the wanted sort, with an even number of electrons, a learned potential proposed more. The lowest form of that sort was taken, which needn't be the lowest in the cell. Where hops were searched, it then settled, step by step, into any lower minimum that it reaches with its charge kept, either over less than 0.2 eV or, if that minimum is no hop away, by a way no higher than its lowest hop. The film wasn't annealed about it. Only the ion Cl⁻ was searched, between the film's atoms or in the place of an O that it pushes out. The first starts lay within about 3.5 Å of the chosen O, and were followed wherever they relaxed to. A hop moves the defect by over 1.5 Å, or changes which anions are bonded to each other. It keeps its charge all the way, and in r²SCAN has a barrier back of at least 0.15 eV. Ways on which the charge leaves for a band weren't aimed at, and don't count. A move of under 2.5 Å counts only if the ion both loses a metal and gains one. Changing places with an O was hardly searched. A hop may only cross the void that it's in, and leaving that can take several times as much, so the lowest doesn't show how mobile it is. A hop's barrier is r²SCAN's highest saddle over the start, with no zero-point energy or correction for images. Where it has several, those within 0.1 eV of that one were tested too, and some lower ones, as where its prefactor is large. Its rate adds the waiting time over any of them that lengthens the wait by a quarter or more in some method. An untested one may still be the slowest. A rate is along that one way, and counts no time in any minimum but the start. A hop's end may fall further. A single hop may be undone, so these aren't the activation energies of diffusion. Climbing-image nudged elastic bands (NEBs) ran towards the likeliest neighbouring minima. A saddle was sought at each hump, and any that converged was relaxed down both sides, until saddles, or NEBs with no hump, joined the two ends, or a few rounds had run. The lowest hops found are given, with each sort of end in turn. Rates are from harmonic transition-state theory with quantum modes and no thermal expansion, times Skodje and Truhlar's tunnelling factor for a parabolic barrier. A prefactor is one saddle's rate divided by exp(−barrier/kT), so it includes the zero-point energy, which the barrier leaves out. Every method's rate has r²SCAN's prefactor, in which any other mode within 15 cm⁻¹ of zero counts as 15. The modes are the whole cell's, at the lower cutoff. Structures and charges are r²SCAN's. A way that was still unjoined after a few rounds of NEBs was dropped, unless those put it under every joined hop, in which case more were run. In, Ga and Zn count as bonded to O, F or N within 2.65, 2.35 and 2.5 Å, and to Cl within 0.35 more. Two anions are bonded within 2.1 Å, or 2.3 with Cl. A metal's count of O leaves out an added O₂. Its bond to O is broken or made if it passes that length by 0.15 Å on both sides.", "film's_making": "The film is modelled by 8 cubic, periodic and stoichiometric cells of 168 atoms, with no surface and no hydrogen of their own. A learned potential cooled each from a melt, at 10 K/ps from 1,900 to 700 K, at no pressure. r²SCAN relaxed the cells to zero pressure, though a cube keeps a shear stress of about 1 GPa, and aged them: it put a vacancy (neutral, and +2) or a proton at each O, or a hydride beside each metal atom, relaxed, undid that and relaxed again, and kept any form that was over 0.04 eV lower with no O–O or metal–metal bond. A wider search can still find lower ones. A sputtered or ALD film isn't made so, and its structure may differ.", "known_errors": "At 14 sites of seven such defects in two compositions, r²SCAN's search was repeated with about twice the starts and paths. Two, of F and Cl in an O's place, found lower starts and hadn't ended. Of the others' 14 lowest barriers, eight stayed within 0.05 eV, and six fell, by 3 to 23%, so a lower hop is often missed. Converged again in cells four times as large, in r²SCAN at the lower cutoff, 13 barriers moved by 0.06 eV (root mean square; 4% of their mean), and one of them by about 20%. Another, which moves 26 atoms, didn't converge there. At the same structures, 94 r²SCAN barriers, none of them O₂'s, differed in VASP by 0.05 eV (root mean square; 4% of their mean), and the oxide ion's by 9%. Against the RPA at the same structures, 131 barriers of F, Cl, N₂ and the oxide ion differed by 8% in r²SCAN, 4% in HSE06, 5% in DD-PBE0 and 14% in HISS (root mean squares, over their mean of 1.3 eV). These defects' prefactors weren't tested, and nor was the harmonic approximation.", "lab_check": "We know of no measured barrier or rate that is surely this defect's, so these values are unchecked.", "cell": {"atoms": "In12 Ga36 Zn24 O96", "side_Å": 12.77, "film's_density_g/cm³": 5.48}, "site": "cell 6, site 122, an O that was chosen at random, apart from its cell's others", "charges": [{"charge": "−1", "start": {"it_is": "a chloride ion", "its_anions": [{"atom": "Cl", "its_metals_(and_how_many_O_each_has)": "Zn at 2.35 Å (4 O), In at 2.54 Å (5 O), In at 2.67 Å (5 O)", "Bader_charge_e": -0.66}]}, "search": "21 relaxations at neighbouring places, 17 NEBs and 18 saddles, some of which may be the same", "hops": [{"hop": "Cl moves to another place", "its_move_Å": 4.1, "its_metals": {"kept": "In", "lost": "InZn", "gained": "GaZn"}, "saddles_on_the_way": 2, "film's_change": {"furthest_move": "Cl by 4.10 Å", "move_over_0.5_Å": "1 Cl and 2 O"}, "saddle": {"its_unstable_mode_moves_most": "Cl", "its_anions": [{"atom": "Cl", "its_metals_(and_how_many_O_each_has)": "In at 2.49 Å (4 O), In at 2.86 Å (6 O)", "Bader_charge_e": -0.7}], "atoms_within_3.5_Å_of_the_moving_Cl_xyz": "Cl 0.00 0.00 0.00; In -1.57 -1.74 -0.81; O 0.57 2.54 0.60; Ga 1.88 1.91 -0.54; O 0.19 -2.18 -1.78; O -2.60 -0.83 0.79; In 0.58 1.33 2.47; O 2.68 0.24 -1.09; Zn 1.64 -1.08 -2.21; O 0.14 -0.78 2.90; Zn 1.09 -2.20 2.15; Zn -1.25 3.06 -0.11; O 2.72 0.59 1.79; Ga 3.21 -0.64 0.52; O -2.43 -0.68 -2.38", "imaginary_wavenumber_cm⁻¹": 75}, "end": {"it_is": "a chloride ion", "its_anions": [{"atom": "Cl", "its_metals_(and_how_many_O_each_has)": "Zn at 2.42 Å (4 O), Ga at 2.48 Å (4 O), In at 2.62 Å (4 O)", "Bader_charge_e": -0.66}]}, "end_over_the_start_eV": {"r²SCAN": -0.06, "HSE06": -0.13, "DD-PBE0": -0.14, "HISS": -0.23, "HSE06, relaxed": -0.1}, "barrier_eV": {"r²SCAN": 0.7, "HSE06": 0.74, "DD-PBE0": 0.76, "HISS": 0.79, "HSE06, relaxed": 0.76}, "barrier's_range_across_methods": {"eV": 0.09, "percent_of_their_mean": 12}, "zero-point_change_eV": 0.02, "rates": {"100 °C": {"prefactor_THz": 0.28, "log10_of_the_rate_per_second": {"r²SCAN": 1.9, "HSE06": 1.5, "DD-PBE0": 1.2, "HISS": 0.8, "HSE06, relaxed": 1.2}, "range_in_decades": 1.2}, "250 °C": {"prefactor_THz": 0.31, "log10_of_the_rate_per_second": {"r²SCAN": 4.7, "HSE06": 4.4, "DD-PBE0": 4.2, "HISS": 3.9, "HSE06, relaxed": 4.2}, "range_in_decades": 0.8}, "400 °C": {"prefactor_THz": 0.31, "log10_of_the_rate_per_second": {"r²SCAN": 6.2, "HSE06": 6.0, "DD-PBE0": 5.8, "HISS": 5.6, "HSE06, relaxed": 5.8}, "range_in_decades": 0.7}}}, {"hop": "Cl moves to another place", "its_move_Å": 3.03, "its_metals": {"kept": "none", "lost": "In2Zn", "gained": "Ga3Zn2"}, "saddles_on_the_way": 1, "film's_change": {"furthest_move": "Cl by 3.03 Å", "move_over_0.5_Å": "1 Cl and 2 O", "bonds_broken": "1 Zn–O", "bonds_made": "1 Zn–O"}, "saddle": {"its_unstable_mode_moves_most": "Cl", "its_anions": [{"atom": "Cl", "its_metals_(and_how_many_O_each_has)": "Ga at 2.39 Å (4 O), Ga at 2.44 Å (4 O), Zn at 2.51 Å (4 O)", "Bader_charge_e": -0.69}], "atoms_within_3.5_Å_of_the_moving_Cl_xyz": "Cl 0.00 0.00 0.00; Ga 1.16 -1.35 1.59; Ga 0.90 1.89 1.25; Zn -0.70 1.72 -1.69; O 0.80 0.36 2.46; O -2.25 0.69 -1.34; O -0.44 -1.49 -2.28; O 0.07 -2.72 0.92; O 0.23 2.88 -0.36; O 0.97 1.06 -2.57; Ga 1.33 -1.01 -2.47; Ga -0.39 -2.85 -0.97; Zn -1.11 0.43 2.92; O 2.79 -1.37 0.66; O 2.61 1.78 0.62; Ga -2.27 -0.97 -2.28", "imaginary_wavenumber_cm⁻¹": 69}, "end": {"it_is": "a chloride ion", "its_anions": [{"atom": "Cl", "its_metals_(and_how_many_O_each_has)": "Ga at 2.36 Å (4 O), Ga at 2.38 Å (5 O), Zn at 2.60 Å (4 O), Ga at 2.67 Å (4 O), Zn at 2.81 Å (5 O)", "Bader_charge_e": -0.68}]}, "end_over_the_start_eV": {"r²SCAN": 1.32, "HSE06": 1.25, "DD-PBE0": 1.24, "HISS": 1.23, "HSE06, relaxed": 1.28}, "barrier_eV": {"r²SCAN": 1.48, "HSE06": 1.46, "DD-PBE0": 1.48, "HISS": 1.53, "HSE06, relaxed": 1.5}, "barrier's_range_across_methods": {"eV": 0.07, "percent_of_their_mean": 4}, "zero-point_change_eV": 0.02, "rates": {"100 °C": {"prefactor_THz": 0.76, "log10_of_the_rate_per_second": {"r²SCAN": -8.2, "HSE06": -7.9, "DD-PBE0": -8.1, "HISS": -8.8, "HSE06, relaxed": -8.4}, "range_in_decades": 0.9}, "250 °C": {"prefactor_THz": 0.84, "log10_of_the_rate_per_second": {"r²SCAN": -2.4, "HSE06": -2.2, "DD-PBE0": -2.4, "HISS": -2.8, "HSE06, relaxed": -2.5}, "range_in_decades": 0.6}, "400 °C": {"prefactor_THz": 0.88, "log10_of_the_rate_per_second": {"r²SCAN": 0.8, "HSE06": 1.0, "DD-PBE0": 0.8, "HISS": 0.5, "HSE06, relaxed": 0.7}, "range_in_decades": 0.5}}}], "barriers_of_the_other_hops_that_were_found,_in_r²SCAN_at_the_lower_cutoff_eV": [1.78, 2.38], "notes": ["r²SCAN's search also met a minimum 0.91 eV under the start, with the defect 4.8 Å away and 10 of the atoms moved by over 0.5 Å."]}], "note_on_the_runs": "A run of rough relaxations has up to four, with the time of all and the steps of the longest.", "run_times": ["rough r²SCAN relaxations of a search, in our DFT code, 6 runs (169 atoms): 352 to 1,305 s each on 4 vCPUs (AMD EPYC, Intel Xeon).", "rough r²SCAN bands, with their saddles and descents, in our DFT code, 17 runs (169 atoms): 471 to 8,674 s each on 4 vCPUs (AMD EPYC, Intel Xeon).", "r²SCAN saddle search and single point, in our DFT code, 2 runs (169 atoms): 421 to 424 s each on 8 vCPUs (Intel Xeon).", "single points in HSE06, DD-PBE0, HISS, with the search for lower states, in our DFT code, 4 runs (169 atoms): 39 to 88 s each on one H100.", "HSE06 saddle search and single point, in our DFT code, 2 runs (169 atoms): 27 to 55 s each on one H100.", "r²SCAN relaxation and single point, in our DFT code, 2 runs (169 atoms): 246 to 645 s each on 8 vCPUs (AMD EPYC, Intel Xeon).", "HSE06 relaxation and single point, in our DFT code, 2 runs (169 atoms): 26 to 27 s each on one H100.", "the whole cell's rough r²SCAN force constants, by finite differences, in our DFT code, 3 runs (169 atoms): 182 to 196 s each on one H100."]}